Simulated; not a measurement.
{"formula": "CuTa2(P2O7)3", "space_group": "P2_1/c", "property": "pair of antisites", "of": {"defect": "Cu and Ta on each other's sites", "charge": 0}, "method": {"name": "r²SCAN supercell, relaxed in a fixed cell", "program": "dft", "known_error": "It wasn't checked against measurement; in our tests larger cells changed it by up to 0.52 eV, and may change it by more where the two atoms aren't neighbours or leave their sites."}, "notes": ["Only the neutral defect was calculated, though in a crystal with a gap a charged one may cost less.", "The values leave out spin–orbit coupling.", "The remaining notes are on the crystal's structure and ground state.", "r²SCAN can choose the wrong magnetic order, or give one to a crystal that really has none."], "caution": "The crystal's structure or ground state is in some doubt; see the notes after the results.", "values": {"energy_to_exchange_two_nearby_atoms_eV": null}, "structure": {"cell": {"a": 6.536, "b": 7.824, "c": 16.72, "beta": 112.89}, "sites": [["Cu", "2a", 0, 0, 0], ["Ta", "4e", 0.2932, 0.0259, 0.3336], ["P", "4e", 0.1881, 0.6026, 0.3359], ["P", "4e", 0.205, 0.1195, 0.5188], ["P", "4e", 0.4362, 0.6032, 0.6648], ["O", "2c", 0, 0, 0.5], ["O", "4e", -0.0106, 0.0835, 0.2582], ["O", "4e", 0.153, 0.4906, 0.3995], ["O", "4e", 0.1637, 0.2102, 0.0475], ["O", "4e", 0.2056, 0.7042, 0.8562], ["O", "4e", 0.2464, 0.1149, 0.4343], ["O", "4e", 0.2641, 0.6298, 0.5767], ["O", "4e", 0.3442, 0.5756, 0.7355], ["O", "4e", 0.3974, 0.0271, 0.5896], ["O", "4e", 0.4171, 0.564, 0.3254], ["O", "4e", 0.397, 0.247, 0.3076]], "relaxed_in": "r²SCAN", "starting_structure": "a guess, made by putting other elements into another crystal's structure, and relaxing or resizing it with learned potentials"}, "ground_state": {"method": "r²SCAN", "program": "dft", "energy_above_hull_meV_per_atom": 0, "magnetic_order": "ferromagnetic", "kind_of_order_is_decided_in_this_method": false}, "notes_on_the_results": {"notes": ["Its energy isn't settled. Of the 59 atoms over 5.0 Å away, it moves 6 by more than the 0.5 Å that is allowed. The largest such move is O's 0.65 Å, so the supercell may be too small for it, or the crystal unstable. In a supercell of 120 atoms that repeats every 10.2 Å, the calculation gave 1.60 eV for the exchange of Cu–Ta (5.15 Å). A lone swap's energy in this crystal may be very different, so nothing here counts as a value. A learned potential (PET-OMat) finds the crystal itself ready to distort, which may be its own error, so DFT started from the undistorted crystal. Other minima weren't looked for, and one may be lower.", "The remaining notes are on the crystal's structure and ground state.", "The magnetic order is undecided, since the lowest states are too close to rank with confidence.", "Without a U, the gap in r²SCAN of a compound with moments on an open d shell can be several times too narrow."]}, "run_times": {"this_property": ["The learned potential PET-OMat, relaxations of a supercell with an antisite pair (120 atoms, 4 defect positions): 3.4 min on 16 vCPUs (AMD EPYC).", "r²SCAN relaxation in a fixed cell, 4 runs (120 atoms, 4 k-points, spin-polarised): from 2.3 min (11 steps) to 3.6 min (18 steps) on 16 vCPUs (AMD EPYC), summing to 12 min.", "r²SCAN single point, 15 runs (spin-polarised): from 16 s (60 atoms, 8 k-points) to 3.3 min (120 atoms, 16 k-points) on 16 vCPUs (AMD EPYC), summing to 20 min.", "Together these used 9.4 vCPU-hours.", "Its runs, timed or not, include those on the perfect crystal."]}}